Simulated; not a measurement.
{"formula": "FrIn3", "space_group": "I-4m2", "property": "orbital make-up of the electronic states", "method": {"name": "r²SCAN, with Löwdin's projections of the states", "program": "our DFT code", "known_error": "In our tests on 61 crystals, our DFT code and VASP agreed within 0.05 eV on a centre and 1 point on a share nine times in ten, but another choice of orbitals often changes a share by 10 to 60% of itself, and typically moves a centre by 0.1 eV, or by 0.3 for an early metal's d and 0.7 for a metal's p."}, "notes": ["Our DFT code projects the states on free atoms' orbitals, made orthogonal by Löwdin's method, and our own script averages over energy, so counts and shares are approximate.", "A shell's centre is the mean energy of the middle 80% of its filled states, over all its element's atoms, and its marks are the means around their 10% and 90% points. Its count includes its share of the bonds, so a formally empty shell has one too.", "Energies are from the valence-band top, and states are counted down to −17 eV. A shell may have gaps between its marks, so its centre is a mean and needn't be a level. Weight in a distant band can pull a mark far out, and the centre too.", "The shares of the highest filled and the lowest empty state are means over any states that are degenerate with them. Those within 0.3 eV can differ, since a flatter band nearby can outweigh that state.", "The rest of the states lies in shells that aren't named, such as most elements' outer s, or in no orbital, as between the atoms. Most metals' empty p shells aren't projected on, so their neighbours' counts and shares take in part of that weight.", "These states are calculated without spin–orbit coupling, which would split In 5p.", "The remaining notes are on the crystal's structure and ground state.", "Nearly all the compounds of Fr from which the hull is built are copies of like elements' compounds, so a missing competing phase is likelier than usual."], "caution": "The crystal's structure or ground state is in some doubt; see the notes after the results.", "values": {"filled_shells": {"In 5s": {"electrons_per_atom": 1.2, "centre_eV": -5.42, "lower_mark_eV": -8.4, "upper_mark_eV": -2.5}, "In 5p": {"electrons_per_atom": 2.1, "centre_eV": -2.61, "lower_mark_eV": -7.3, "upper_mark_eV": -0.6}}, "shares_within_0.3_eV_of_the_valence_band_top_percent": {"In 5p": 84, "In 5s": 10, "the rest": 5}, "shares_within_0.3_eV_of_the_conduction_band_bottom_percent": {"In 5p": 66, "In 5s": 21, "the rest": 13}, "shares_of_the_highest_filled_state_percent": {"In 5p": 93, "In 5s": 3, "the rest": 4}, "shares_of_the_lowest_empty_state_percent": {"In 5p": 49, "In 5s": 43, "the rest": 8}}, "structure": {"cell": {"a": 7.166, "c": 17.043}, "sites": [["Fr", "2a", 0, 0, 0], ["Fr", "4f", 0, 0.5, 0.1276], ["In", "2b", 0, 0, 0.5], ["In", "8i", 0.2072, 0, 0.2218], ["In", "8i", 0.3038, 0, 0.3907]], "relaxed_in": "r²SCAN", "starting_structure": "a guess, made by putting other elements into another crystal's structure, with its cell estimated from like compounds, by learned potentials and a fit to DFT's volumes"}, "ground_state": {"method": "r²SCAN", "program": "our DFT code", "energy_above_hull_meV_per_atom": 0, "magnetic_order": "none"}, "notes_on_the_results": {"notes": ["The remaining notes are on the crystal's structure and ground state.", "In r²SCAN, a gap as narrow as this crystal's is often half the real one, or less."]}, "run_times": {"this_property": ["Our DFT code, r²SCAN single point with density of states (12 atoms, 5×5×5 k-mesh, 9×9×9 k-mesh for the density of states): 1.8 min on 16 vCPUs (Intel Xeon)."]}}